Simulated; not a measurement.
{"material": "P6₃/mmc La(0001) on I-42d AgAlTe₂(101)", "family": "metals on semiconductors and insulators", "design": {"substrate": "AgAlTe2", "film": "La", "fit": 1}, "method": "One abrupt interface between two stoichiometric slabs in vacuum, at 0 K, with the film strained to the substrate. Indices are on the axes of each space group's standard setting. Each crystal was relaxed beforehand in r²SCAN+rVV10 in VASP. The learned potential PET-MAD ranked its faces and endings, and with D3 chose the arrangement, and but for magnetic metals and some other magnets set the film's thinning and inner displacements and each slab's far face, which DFT holds as they are. r²SCAN+rVV10 in our DFT code (PAW, 480 eV, dipole correction) relaxed up to 6 Å on each side of the interface, and the same atoms of each slab alone, for up to three pairs of endings. The values are those of the pair with the highest work of separation less the cost of its two cuts, which is the potential's less what the bare slabs gain in DFT. Band edges are those of the unstrained bulk crystals in HSE06, plus any spin–orbit shift from r²SCAN in VASP, lined up by the atoms' potentials in each slab's middle, and followed to the interface along any field there.", "check_against_measurements": {"summary": "The barriers were compared with published measurements on 249 pairs, whatever face was measured and with a pair's two barriers related by its measured gap, and were 0.45 eV off for electrons and 0.53 for holes (root mean square), with the largest misses on wide gaps. Their differences between two substrates under one metal beat predicting none, though for electrons only narrowly without the gaps of over 5 eV, but those between two metals on one substrate didn't: they were 0.44 eV off against 0.38, though 70% of those measured at 0.2 eV or more had the right sign. The works were compared with those of 62 pairs, mostly from liquid drops on ceramics or glass and then raised by 28% (the median by which the solid metals' calculated surface energies exceed their liquids' measured surface tensions), and were 0.76 J/m² too high on average, most of all on nitrides, SiC and diamond, and their differences were worse than predicting none (1.04 against 0.54 J/m²). The dipole is unchecked. Where two metals' barriers were calculated to differ by 0.65 eV or more, the measured difference was typically a third of that, so a ranking of metals is the calculation's, and may not hold in real contacts. The 25 electron barriers that were calculated at 0.6 eV or less, with 1.5 eV or more for holes, were 0.5 eV too low on average. About a fifth of the library was added after this comparison: most of its magnets, ordered alloys and semimetals, every crystal of over 24 atoms, and those with Pr, Nd or a noble gas. Eleven electron barriers with those metals, seven of them Cr's, were then 0.77 eV off, or 0.43 without Cr on BN, which was 2.2 eV too low. Three more were stopped unfinished.", "properties": {"electron barrier": {"bar": "missed, with an error in a change of substrate of 0.63 eV, against a bar of 0.40 and 1.31 for predicting no change", "least_change_taken_as_resolved": "0.65 eV"}, "hole barrier": {"bar": "missed, with an error in a change of substrate of 0.80 eV, against a bar of 0.40 and 1.71 for predicting no change", "least_change_taken_as_resolved": "0.8 eV"}}, "failed": {"a barrier's change between two metals on one substrate": "an error of 0.44 eV, against a bar of 0.40 and 0.38 for predicting no change", "work of separation": "an error in a change of 1.04 J/m², against a bar of 0.45 and 0.54 for predicting no change"}}, "known_limit": "Against measurements of liquid metals on crystals with a gap, this method's works of separation did worse than predicting no change. They are those of ideal, clean faces, and can be many times the measured ones, above all on diamond, SiC and nitrides. Our DFT code often warns that a k-mesh, which is shifted off Γ, lacks the crystal's symmetry. For 107 bulk crystals with that warning, the HSE06 gaps were within 0.1 eV of VASP's. Its effect on the slabs is untested.", "warnings": ["Nothing tests how far the two crystals would react in time, or whether this interface could be grown. Other faces, endings or oxygen contents can give very different values."], "caution": "Some of these results are doubtful; see the notes after them.", "substrate": {"formula": "AgAlTe2", "space_group": "I-42d", "lattice_lengths_A": [6.338, 6.338, 12.03], "face": "(101)", "cells_in_the_ending": 1, "outer_planes_before_relaxing": "Te, Al at 0.6 Å, Te at 1.3 Å, Al at 2.0 Å", "on_the_relaxed_bare_face": "each element's outermost atom lies at a depth of 0.0 Å for Te, 1.3 Å for Al and 3.2 Å for Ag", "hse06_gap_eV": 1.96, "r2scan_rvv10_gap_without_spin_orbit_coupling_eV": 1.71, "spin_orbit_coupling_included": true, "bare_ionisation_energy_eV": 5.54, "bare_electron_affinity_eV": 3.58}, "film": {"formula": "La", "space_group": "P6_3/mmc", "lattice_lengths_A": [3.75, 3.75, 11.956], "face": "(0001)", "cells_in_the_ending": 1, "outer_planes_before_relaxing": "La, La at 3.0 Å", "note": "The lattice lengths are the unstrained crystal's, and the bare levels the strained film's.", "bare_work_function_eV": 3.38}, "fit": "11 cells of La(0001) on 3 of AgAlTe₂(101), with [1-100] along [010], in 129.3 Å² and 140 atoms; the film is strained by −1.1% and −2.4% in the plane and +2.4% along its normal", "values": {"electron_barrier_eV": 0.59, "hole_barrier_eV": 1.37, "work_of_separation_J_per_m2": 1.77, "shortest_distance_across_A": 2.99, "interface_dipole_eV": -0.79}, "standard_errors": {}, "definitions": {"electron_barrier_eV": "The substrate's conduction edge less the Fermi level.", "hole_barrier_eV": "The Fermi level less the substrate's valence edge.", "work_of_separation_J_per_m2": "The energy to part the interface into two relaxed slabs, with the film still strained.", "shortest_distance_across_A": "The shortest distance between an atom of the substrate and one of the film.", "interface_dipole_eV": "How far joining raises the film's levels against the substrate's, from where a common vacuum level puts them."}, "search": ["the learned potential PET-MAD, with D3's dispersion, relaxed 32 placings of 2 pairs of endings, and has a work of separation of 1.68 J/m² for this one", "AgAlTe₂ ends, before relaxing and in one cell of its face, in Te, Al at 0.6 Å, Te at 1.3 Å, Al at 2.0 Å", "La ends, before relaxing and in one cell of its face, in La, La at 3.0 Å"], "other_endings": ["in the same DFT with AgAlTe₂ ending in Ag, Te at 0.7 Å, Ag at 1.4 Å, Te at 2.2 Å, which ranks 0.08 J/m² behind: electron barrier 0.44 eV, hole barrier 1.53 eV, dipole −0.53 eV and work of separation 1.69 J/m², with a bare ionisation energy of 5.44 eV for AgAlTe₂ and La–Ag nearest across (its joined cell's furthest atom, of Ag, moved 2.11 Å; less sure, for a rearranged joined cell, a rearranged bare slab, the start of a reaction or of mixing and a slab that may have changed form)"], "bonding": "shortest distance across 2.99 Å (La–Al, the film's atom first); contacts within 1.17 times their covalent radii and 0.7 Å of both atoms' shortest: La–Al 13.2 per nm² at 2.99–3.61 Å, La–Te 19.3 per nm² at 3.16–3.72 Å, La–Ag 0.8 per nm² at 3.26 Å", "structure": {"cell_A": [[6.338, 0.0, 0.0], [-3.169, 20.396, 0.0], [0.0, 0.0, 46.08]], "symbols": "Ag Te Ag Te Al Te Al Te Ag Te Ag Te Al Te Al Te Ag Te Ag Te Al Te Al Te Ag Te Ag Te Al Te Al Te Ag Te Ag Te Al Te Al Te Ag Te Ag Te Al Te Al Te Ag Te Ag Te Al Te Al Te Ag Te Ag Te Al Te Al Te Ag Te Ag Te Al Te Al Te Ag Te Ag Te Al Te Al Te Ag Te Ag Te Al Te Al Te Ag Te Ag Te Al Te Al Te La La La La La La La La La La La La La La La La La La La La La La La La La La La La La La La La La La La La La La La La La La La La", "substrate_atoms": 96, "positions_from_the_learned_potential_A": [[-0.24, 16.02, 7.94], [-2.22, 17.52, 7.12], [-0.38, 18.88, 8.59], [1.75, 14.7, 9.05], [3.26, 16.86, 9.46], [1.76, 18.89, 10.29], [0.02, 14.21, 10.97], [-1.57, 16.2, 11.54], [-0.0, 18.33, 12.37], [1.46, 13.6, 13.07], [3.17, 15.67, 13.77], [1.58, 17.8, 14.59], [3.17, 19.81, 15.17], [-1.46, 15.08, 15.87], [-0.0, 17.15, 16.57], [-1.58, 19.16, 17.16], [3.17, 14.49, 17.98], [1.46, 16.56, 18.68], [3.17, 18.63, 19.38], [-1.58, 13.96, 20.19], [-0.0, 15.96, 20.78], [-1.46, 18.03, 21.48], [-0.0, 20.1, 22.18], [1.58, 15.31, 22.77], [3.11, 17.48, 23.53], [1.48, 19.6, 24.3], [0.19, 14.77, 25.1], [-1.63, 16.88, 25.76], [-0.12, 18.96, 26.24], [1.94, 14.16, 27.29], [-2.22, 17.56, 28.32], [1.33, 18.15, 28.3], [-0.24, 2.42, 7.94], [4.12, 3.92, 7.12], [-0.38, 5.28, 8.59], [1.75, 1.1, 9.05], [3.26, 3.26, 9.46], [1.76, 5.29, 10.29], [0.02, 0.61, 10.97], [4.76, 2.61, 11.54], [-0.0, 4.73, 12.37], [1.46, 0.01, 13.07], [3.17, 2.07, 13.77], [1.58, 4.2, 14.59], [3.17, 6.21, 15.17], [4.88, 1.48, 15.87], [-0.0, 3.55, 16.57], [4.75, 5.56, 17.16], [3.17, 0.89, 17.98], [1.46, 2.96, 18.68], [3.17, 5.03, 19.38], [4.75, 0.36, 20.19], [-0.0, 2.37, 20.78], [4.88, 4.44, 21.48], [-0.0, 6.51, 22.18], [1.58, 1.72, 22.77], [3.23, 3.79, 23.58], [1.45, 5.84, 24.22], [0.07, 1.23, 25.04], [4.77, 3.31, 25.88], [-0.1, 5.42, 26.28], [1.66, 0.63, 27.26], [3.25, 2.96, 28.08], [1.95, 5.44, 27.99], [2.93, 9.22, 7.94], [0.95, 10.72, 7.12], [2.79, 12.08, 8.59], [4.92, 7.9, 9.05], [0.09, 10.06, 9.46], [-1.41, 12.09, 10.29], [3.18, 7.41, 10.97], [1.59, 9.4, 11.54], [3.17, 11.53, 12.37], [4.62, 6.8, 13.07], [-0.0, 8.87, 13.77], [-1.58, 11.0, 14.59], [-0.0, 13.01, 15.17], [1.71, 8.28, 15.87], [3.17, 10.35, 16.57], [1.58, 12.36, 17.16], [-0.0, 7.69, 17.98], [4.62, 9.76, 18.68], [-0.0, 11.83, 19.38], [1.58, 7.16, 20.19], [3.17, 9.17, 20.78], [1.71, 11.24, 21.48], [3.17, 13.3, 22.18], [4.75, 8.51, 22.77], [-0.04, 10.67, 23.53], [-1.69, 12.78, 24.34], [3.0, 8.01, 24.85], [1.44, 10.05, 25.83], [3.06, 11.98, 26.27], [4.9, 7.55, 26.86], [0.24, 9.26, 28.14], [-1.68, 11.34, 28.32], [2.13, 2.65, 38.96], [0.04, 2.65, 36.14], [0.51, 4.52, 33.0], [-0.04, 2.89, 29.13], [2.13, 6.36, 38.96], [0.04, 6.36, 36.14], [0.85, 8.07, 33.06], [-0.39, 6.53, 29.95], [5.3, 4.5, 38.96], [3.21, 4.5, 36.14], [3.89, 6.72, 32.94], [2.98, 4.38, 30.87], [2.13, 10.06, 38.96], [0.04, 10.07, 36.14], [0.75, 12.08, 33.42], [-0.49, 10.03, 31.09], [-1.04, 8.21, 38.96], [3.21, 8.21, 36.14], [3.47, 10.17, 33.1], [2.98, 8.38, 29.39], [2.13, 13.77, 38.96], [0.04, 13.77, 36.14], [0.54, 15.31, 33.07], [-1.18, 14.54, 28.17], [-1.04, 11.92, 38.96], [3.21, 11.92, 36.14], [4.11, 13.83, 32.5], [1.93, 12.12, 29.97], [2.13, 17.48, 38.96], [0.04, 17.48, 36.14], [0.69, 19.42, 33.3], [-0.58, 17.43, 30.92], [-1.04, 15.63, 38.96], [3.21, 15.63, 36.14], [3.56, 17.48, 33.4], [2.47, 15.71, 30.28], [5.3, 0.79, 38.96], [3.21, 0.8, 36.14], [4.22, 2.56, 33.03], [3.38, 0.52, 30.02], [-1.04, 19.33, 38.96], [3.21, 19.34, 36.14], [0.91, 1.09, 32.78], [3.22, 19.82, 30.33]], "relaxed_positions_A": [[-0.24, 16.02, 7.94], [-2.22, 17.52, 7.12], [-0.38, 18.88, 8.59], [1.75, 14.7, 9.05], [3.26, 16.86, 9.46], [1.76, 18.89, 10.29], [0.02, 14.21, 10.97], [-1.57, 16.2, 11.54], [0.0, 18.33, 12.37], [1.46, 13.6, 13.07], [3.17, 15.67, 13.77], [1.58, 17.8, 14.59], [3.17, 19.81, 15.17], [-1.46, 15.08, 15.87], [0.0, 17.15, 16.57], [-1.58, 19.16, 17.16], [3.17, 14.49, 17.98], [1.46, 16.56, 18.68], [3.17, 18.63, 19.38], [-1.58, 13.96, 20.19], [0.0, 15.96, 20.78], [-1.46, 18.03, 21.48], [0.0, 20.1, 22.18], [1.58, 15.31, 22.77], [2.99, 17.58, 23.46], [1.49, 19.71, 24.28], [-0.06, 14.73, 24.83], [-1.69, 16.88, 25.6], [-0.06, 18.83, 26.18], [1.69, 14.4, 27.04], [-2.24, 17.21, 28.21], [1.4, 18.07, 28.23], [-0.24, 2.42, 7.94], [4.12, 3.92, 7.12], [-0.38, 5.28, 8.59], [1.75, 1.1, 9.05], [3.26, 3.26, 9.46], [1.76, 5.29, 10.29], [0.02, 0.61, 10.97], [4.76, 2.61, 11.54], [0.0, 4.73, 12.37], [1.46, 0.01, 13.07], [3.17, 2.07, 13.77], [1.58, 4.2, 14.59], [3.17, 6.21, 15.17], [4.88, 1.48, 15.87], [0.0, 3.55, 16.57], [4.75, 5.56, 17.16], [3.17, 0.89, 17.98], [1.46, 2.96, 18.68], [3.17, 5.03, 19.38], [4.75, 0.36, 20.19], [0.0, 2.37, 20.78], [4.88, 4.44, 21.48], [0.0, 6.51, 22.18], [1.58, 1.72, 22.77], [2.99, 4.01, 23.44], [1.31, 5.92, 24.4], [0.22, 1.35, 25.18], [4.63, 3.26, 25.59], [-0.22, 5.19, 26.6], [1.55, 0.23, 27.3], [4.08, 3.4, 28.17], [2.39, 5.53, 28.25], [2.93, 9.22, 7.94], [0.95, 10.72, 7.12], [2.79, 12.08, 8.59], [4.92, 7.9, 9.05], [0.09, 10.06, 9.46], [-1.41, 12.09, 10.29], [3.18, 7.41, 10.97], [1.59, 9.4, 11.54], [3.17, 11.53, 12.37], [4.62, 6.8, 13.07], [0.0, 8.87, 13.77], [-1.58, 11.0, 14.59], [0.0, 13.01, 15.17], [1.71, 8.28, 15.87], [3.17, 10.35, 16.57], [1.58, 12.36, 17.16], [0.0, 7.69, 17.98], [4.62, 9.76, 18.68], [0.0, 11.83, 19.38], [1.58, 7.16, 20.19], [3.17, 9.17, 20.78], [1.71, 11.24, 21.48], [3.17, 13.3, 22.18], [4.75, 8.51, 22.77], [0.12, 10.55, 23.66], [-1.74, 12.6, 24.28], [2.94, 8.07, 24.87], [1.46, 10.11, 26.09], [3.07, 12.12, 26.39], [5.03, 7.65, 26.84], [0.32, 9.09, 28.45], [-1.35, 11.29, 29.25], [2.11, 2.23, 39.05], [0.01, 2.23, 36.23], [0.83, 4.11, 33.22], [0.68, 2.78, 28.96], [2.11, 5.94, 39.05], [0.01, 5.94, 36.23], [1.3, 7.55, 33.31], [-0.36, 6.19, 29.75], [5.27, 4.08, 39.05], [3.18, 4.09, 36.23], [4.38, 6.21, 33.3], [3.38, 4.13, 30.99], [2.11, 9.65, 39.05], [0.01, 9.65, 36.23], [1.4, 11.68, 33.36], [0.22, 9.58, 31.4], [-1.06, 7.79, 39.05], [3.18, 7.79, 36.23], [4.15, 9.7, 33.32], [3.28, 8.37, 29.53], [2.11, 13.35, 39.05], [0.01, 13.36, 36.23], [1.08, 15.07, 33.29], [-1.44, 14.14, 27.73], [-1.06, 11.5, 39.05], [3.18, 11.5, 36.23], [4.67, 13.17, 32.01], [1.83, 11.98, 29.28], [2.11, 17.06, 39.05], [0.01, 17.07, 36.23], [1.04, 19.04, 33.25], [-0.44, 17.0, 30.71], [-1.06, 15.21, 39.05], [3.18, 15.21, 36.23], [4.12, 16.98, 33.37], [2.45, 15.43, 30.17], [5.27, 0.38, 39.05], [3.18, 0.38, 36.23], [4.36, 2.12, 33.31], [3.69, 0.53, 29.81], [-1.06, 18.92, 39.05], [3.18, 18.92, 36.23], [1.21, 0.72, 32.83], [3.46, 19.48, 30.29]], "largest_force_eV_per_A": 0.073}, "notes_on_the_results": {"warnings": ["The joined cell has rearranged, moving an atom of Al in AgAlTe₂ by 1.4 Å and an atom of La in La by 2.8 Å, and another search could end elsewhere.", "The crystals have begun to react or mix, and the values include that. These atoms have lost at least half of their shortest bonds to their own crystal, and are bonded to the other: 1 Te of AgAlTe₂ (from Al to La).", "In the joined cell, through much of the slab of La, some distances between neighbours have changed by about 0.7 Å beyond any strain, so it may no longer have the structure that is named."]}, "run_times": ["structure search with the learned potential PET-MAD and D3 (140 atoms): 224 s on 16 vCPUs (Intel Xeon).", "r²SCAN+rVV10 potentials and edges of a bulk crystal in our DFT code (8 atoms): 5 s on 16 vCPUs (AMD EPYC).", "HSE06 band edges of a bulk crystal in our DFT code (8 atoms): 17 s on 16 vCPUs (AMD EPYC).", "r²SCAN+rVV10 relaxation of a slab in our DFT code, 7 runs (96 to 140 atoms): 207 to 4,175 s each on 16 vCPUs (Intel Xeon).", "r²SCAN+rVV10 single point of a slab in our DFT code, 4 runs (96 to 140 atoms): 169 to 689 s each on 16 vCPUs (AMD EPYC, Intel Xeon).", "r²SCAN+rVV10 relaxation of a slab in our DFT code (44 atoms): 1,747 s on 16 vCPUs (Intel Xeon).", "r²SCAN+rVV10 single point of a slab in our DFT code (44 atoms): 326 s on 16 vCPUs (Intel Xeon)."]}